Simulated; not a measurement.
{"formula": "Mn3Cr9S16", "space_group": "R3m", "property": "plasma frequency and Fermi velocity", "method": {"name": "r²SCAN", "program": "The DFT code and BoltzTraP2 26.3.1", "known_error": "In our tests on 28 metals, its plasma frequencies missed the measured ones by 13% in the median and were mostly too high, most of all in the magnets Fe and FeSn, at 1.7 and 2.6 times the measured."}, "notes": ["BoltzTraP2 interpolated the bands from 132 irreducible k-points. The sums over the Fermi surface are at 300 K, without spin–orbit coupling. The plasma frequency is Drude's, unscreened. All electrons are taken to have one mean free path λ, which isn't calculated. Correlations that make electrons heavier are left out.", "These are the figures of the magnetic order that is given, and can change much with that order.", "The remaining notes are on the crystal's structure and ground state.", "Without a U, r²SCAN can turn an insulating sulfide or selenide with moments into a metal, as r²SCAN did GaV₄S₈ in our tests, though most such metals had no gap in HSE06 either.", "r²SCAN can give a metal moments that are too large, or that the real one lacks, and can choose the wrong order."], "caution": "Some of these results are doubtful; see the notes after them.", "structure": {"cell": {"a": 7.168, "c": 34.781}, "sites": [["Mn", "3a", 0, 0, 0], ["Mn", "3a", 0, 0, 0.1244], ["Mn", "3a", 0, 0, 0.4998], ["Cr", "3a", 0, 0, 0.3116], ["Cr", "3a", 0, 0, 0.6245], ["Cr", "3a", 0, 0, 0.8125], ["Cr", "9b", 0.1664, 0.8336, 0.3949], ["Cr", "9b", 0.1663, 0.8337, 0.8958], ["S", "3a", 0, 0, 0.1929], ["S", "3a", 0, 0, 0.4312], ["S", "3a", 0, 0, 0.6916], ["S", "3a", 0, 0, 0.932], ["S", "9b", 0.1515, 0.8485, 0.7684], ["S", "9b", 0.1527, 0.8473, 0.2691], ["S", "9b", 0.1812, 0.8188, 0.022], ["S", "9b", 0.1815, 0.8185, 0.5225]], "relaxed_in": "r²SCAN", "starting_structure": "a guess, made by putting other elements into another crystal's structure, and relaxing or resizing it with learned potentials"}, "values": {"plasma_frequency_eV": 0.32, "rms_fermi_velocity_1e5_m_per_s": 0.8, "resistivity_times_mean_free_path_1e-16_ohm_m2": 414, "lowest_plasma_frequency_eV": 0.14, "highest_plasma_frequency_eV": 0.38, "resistivity_times_mean_free_path_along_best_axis_1e-16_ohm_m2": 302, "resistivity_times_mean_free_path_along_worst_axis_1e-16_ohm_m2": null, "spin_polarisation_of_current_percent": 100}, "ground_state": {"method": "r²SCAN", "program": "dft", "energy_above_hull_meV_per_atom": 13, "magnetic_order": "ferrimagnetic", "kind_of_order_is_decided_in_this_method": false}, "notes_on_the_results": {"notes": ["The plasma frequency is 0.38 eV in the ab plane and 0.14 along c, with a root mean square of 0.32.", "The resistivity times λ is 302 × 10⁻¹⁶ Ω m² in the ab plane and 1600 along c, with a harmonic mean of 414. A product of over 999 isn't given as a value, since it is only rough, and the k-mesh's noise can make it far too low.", "The mean plasma frequency is 0.32 eV for the majority spin and 0.00 eV for the minority spin, which add in squares. In these sums the two spins have 0.11 and 0.00 states per eV and atom. With one relaxation time, the current's spin polarisation is 100%, in favour of the majority spin.", "A plasma frequency under 0.2 eV may be mostly the k-mesh's noise.", "The remaining notes are on the crystal's structure and ground state.", "The magnetic order is undecided, since the lowest states are too close to rank with confidence.", "The Cr ions lie on a symmetry axis and, by a rough count from the net moment, may have their d level partly filled, and no run started from a Jahn–Teller distortion that alternates from ion to ion. So r²SCAN could have missed a gap that needs such a distortion, or an order of the orbitals or charges.", "The ground state's Fermi level lies about 0.3 eV below a gap of about 0.6 eV, with 1 hole between them for every 28 atoms."]}, "run_times": {"this_property": ["r²SCAN single point with band energies, 7 runs (28 atoms, 196 k-points, spin-polarised): from 90 s (bands at 28 k-points) to 4.1 min (bands at 160 k-points) on 16 vCPUs (AMD EPYC), summing to 19 min.", "BoltzTraP2, band interpolation and Boltzmann transport, 3 runs (28 atoms, 3 bands): from 2 s (28 irreducible k-points) to 2 s (132 irreducible k-points) on 4 vCPUs (AMD EPYC), summing to 6 s.", "Together these used 5.2 vCPU-hours."]}}